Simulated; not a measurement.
{"formula": "RaP3", "space_group": "C2/m", "property": "Bader charges", "method": {"name": "r²SCAN+rVV10, with Bader's analysis of the density", "program": "our DFT code", "known_error": "In our tests on over 100 crystals, our DFT code's and VASP's mean charges of an element differed by 0.01 e in the median, and by about 0.3 e at most, in perchlorates, where our DFT code's match a calculation with all the electrons."}, "notes": ["Sites are numbered by element in the order of the structure's list, and are given only where an element's atoms differ by 0.05 e or more.", "A Bader charge is not an oxidation state: in a salt it's usually smaller, and in an alloy it also counts how the atoms share the space.", "Our own script averages the atoms' charges, and gives any maximum of the density on a bond between two like atoms of a non-metal or metalloid to those atoms.", "The values leave out spin–orbit coupling.", "The remaining notes are on the crystal's structure and ground state.", "Nearly all the compounds of Ra from which the hull is built are copies of like elements' compounds, so a missing competing phase is likelier than usual."], "caution": "The crystal's structure or ground state is in some doubt; see the notes after the results.", "values": {"mean_charges_e": {"Ra": 1.43, "P": -0.48}, "charges_of_unlike_sites_e": {"P1": -0.22, "P2": -0.61}, "mean_basin_volumes_Å3": {"Ra": 30.6, "P": 24.5}}, "structure": {"cell": {"a": 11.943, "b": 7.742, "c": 4.873, "beta": 112.39}, "sites": [["Ra", "4i", 0.1735, 0, 0.31], ["P", "4i", 0.4114, 0, 0.0271], ["P", "8j", 0.0807, 0.2694, 0.7067]], "relaxed_in": "r²SCAN+rVV10", "starting_structure": "a guess, made by putting other elements into another crystal's structure, with its cell estimated from like compounds, by learned potentials and a fit to DFT's volumes"}, "ground_state": {"method": "r²SCAN+rVV10", "program": "our DFT code", "energy_above_hull_meV_per_atom": 0, "magnetic_order": "none"}, "notes_on_the_results": {"notes": ["The remaining notes are on the crystal's structure and ground state.", "At its size, the gap in r²SCAN+rVV10 is typically 20 to 40% too narrow, by our tests, and can be under half the real one."]}, "run_times": {"this_property": ["Our DFT code, r²SCAN+rVV10 single point with Bader charges (8 atoms, 192 k-points): 51 s on 4 vCPUs (Intel Xeon)."]}}